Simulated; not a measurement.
{"material": "I-42d CaGeN₂(100) on I-43d Bi₄Ge₃O₁₂(110)", "family": "junctions of semiconductors and insulators", "design": {"substrate": "Bi4Ge3O12", "film": "CaGeN2", "fit": 1}, "method": "One abrupt interface between two stoichiometric slabs in vacuum, at 0 K, with the film strained to the substrate. Indices are on the axes of each space group's standard setting. Each crystal was relaxed beforehand in r²SCAN+rVV10 in VASP. The learned potential PET-MAD ranked its faces and endings, and with D3 chose the arrangement, and but for magnetic metals and some other magnets set the film's thinning and inner displacements and each slab's far face, which DFT holds as they are. r²SCAN+rVV10 in our DFT code (PAW, 480 eV, dipole correction) relaxed up to 6 Å on each side of the interface, and the same atoms of each slab alone, for up to three pairs of endings. The values are those of the pair with the highest work of separation less the cost of its two cuts, which is the potential's less what the bare slabs gain in DFT. Band edges are those of the unstrained bulk crystals in HSE06, plus any spin–orbit shift, lined up by the atoms' potentials in each slab's middle, and followed to the interface along any field there. The spin–orbit shifts of Bi₄Ge₃O₁₂ are HSE06's own, on that build. They're how far the whole zone's edges move, against the mean potential, when the coupling is turned on. The spin–orbit shifts of CaGeN₂ are from r²SCAN in VASP.", "check_against_measurements": {"summary": "The valence offsets were compared with published measurements on 103 pairs, whatever face was measured, and the conduction offsets on 40, many of them derived from measured gaps. They were 0.91 and 0.93 eV off (root mean square). Half of the valence offsets were within 0.38 eV, but 19 missed by over 1 eV, and the worst by 3.9 eV. Sorted afterwards, those with a face that is said to be made neutral by a partly filled plane, or with a warning of a field, did no better than predicting no change, and those with a gap of over 6 eV were about 1.2 eV off. The work and the dipole are unchecked. About a fifth of the library was added after this comparison: most of its magnets, ordered alloys and semimetals, every crystal of over 24 atoms, and those with Pr, Nd or a noble gas.", "properties": {"valence offset": {"bar": "missed, with a mean error in a change of 0.92 eV, against a bar of 0.35 and 1.76 for predicting no change", "least_change_taken_as_resolved": "0.95 eV"}, "conduction offset": {"bar": "missed, with a mean error in a change of 0.70 eV, against a bar of 0.35 and 1.42 for predicting no change", "least_change_taken_as_resolved": "0.95 eV"}}}, "warnings": ["Only those faces of Bi₄Ge₃O₁₂ that have small cells were tried, so it may have one of lower energy.", "Nothing tests how far the two crystals would react in time, or whether this interface could be grown. Other faces, endings or oxygen contents can give very different values."], "caution": "Some of these results are doubtful; see the notes after them.", "substrate": {"formula": "Bi4Ge3O12", "space_group": "I-43d", "lattice_lengths_A": [10.468, 10.468, 10.468], "face": "(110)", "cells_in_the_ending": 1, "outer_planes_before_relaxing": "Bi, O₂ at 0.5 Å, GeO₂ at 1.1 Å, BiO at 1.3 Å (the cut goes through a plane of Bi₂, and leaves it partly filled, with Bi)", "on_the_relaxed_bare_face": "each element's outermost atom lies at a depth of 0.0 Å for O, 0.8 Å for Bi and 1.3 Å for Ge", "hse06_gap_eV": 4.44, "r2scan_rvv10_gap_without_spin_orbit_coupling_eV": 4.15, "spin_orbit_coupling_included": true, "bare_ionisation_energy_eV": 7.33, "bare_electron_affinity_eV": 2.89}, "film": {"formula": "CaGeN2", "space_group": "I-42d", "lattice_lengths_A": [5.435, 5.435, 7.067], "face": "(100)", "cells_in_the_ending": 1, "outer_planes_before_relaxing": "N, N at 0.4 Å, Ca₂Ge₂ at 1.4 Å, N at 2.3 Å (the cut goes through a plane of N₂, and leaves it partly filled, with N)", "on_the_relaxed_bare_face": "each element's outermost atom lies at a depth of 0.0 Å for Ca, 0.8 Å for N and 1.7 Å for Ge", "note": "The lattice lengths are the unstrained crystal's, and the bare levels the strained film's.", "hse06_gap_eV": 4.01, "r2scan_rvv10_gap_without_spin_orbit_coupling_eV": 3.28, "spin_orbit_coupling_included": true, "bare_ionisation_energy_eV": 4.43, "bare_electron_affinity_eV": 0.42}, "fit": "2 cells of CaGeN₂(100) on 1 of Bi₄Ge₃O₁₂(110), with [01-1] along [1-1-1], in 77.5 Å² and 207 atoms; the film is strained by +4.7% and −3.7% in the plane and −0.4% along its normal", "values": {"valence_offset_eV": 2.5, "conduction_offset_eV": 2.07, "work_of_separation_J_per_m2": 2.34, "shortest_distance_across_A": 1.8, "interface_dipole_eV": -0.4, "alignment": "staggered (type II), with the lower conduction edge in Bi₄Ge₃O₁₂ and the higher valence edge in CaGeN₂"}, "standard_errors": {}, "definitions": {"valence_offset_eV": "The film's valence edge less the substrate's.", "conduction_offset_eV": "The film's conduction edge less the substrate's.", "work_of_separation_J_per_m2": "The energy to part the interface into two relaxed slabs, with the film still strained.", "shortest_distance_across_A": "The shortest distance between an atom of the substrate and one of the film.", "interface_dipole_eV": "How far joining raises the film's levels against the substrate's, from where a common vacuum level puts them."}, "search": ["the learned potential PET-MAD, with D3's dispersion, relaxed 128 placings of 4 pairs of endings, and has a work of separation of 2.52 J/m² for this one", "Bi₄Ge₃O₁₂ ends, before relaxing and in one cell of its face, in Bi, O₂ at 0.5 Å, GeO₂ at 1.1 Å, BiO at 1.3 Å (the cut goes through a plane of Bi₂, and leaves it partly filled, with Bi)", "CaGeN₂ ends, before relaxing and in one cell of its face, in N, N at 0.4 Å, Ca₂Ge₂ at 1.4 Å, N at 2.3 Å (the cut goes through a plane of N₂, and leaves it partly filled, with N)"], "other_endings": ["in the same DFT with Bi₄Ge₃O₁₂ ending in O, Bi at 0.6 Å, O at 1.0 Å, GeO₂ at 1.7 Å (the cut goes through a plane of GeO₂, and leaves it partly filled, with O), which ranks 0.68 J/m² behind: valence offset +1.99 eV, conduction offset +1.56 eV, dipole −0.96 eV and work of separation 1.67 J/m², with a bare ionisation energy of 7.38 eV for Bi₄Ge₃O₁₂ and Ge–O nearest across (its joined cell's furthest atom, of Bi, moved 1.76 Å; less sure, for states deep in a bare slab's gap, a rearranged joined cell and a rearranged bare slab)"], "bonding": "shortest distance across 1.80 Å (N–Ge, the film's atom first); contacts within 1.17 times their covalent radii and 0.7 Å of both atoms' shortest: N–Ge 1.3 per nm² at 1.80 Å, Ge–O 2.6 per nm² at 1.83–1.87 Å, N–Bi 5.2 per nm² at 2.21–2.36 Å, Ca–O 9.0 per nm² at 2.26–2.49 Å", "structure": {"cell_A": [[9.066, 0.0, 0.0], [-3.022, 8.547, 0.0], [0.0, 0.0, 50.4]], "symbols": "Bi O O Ge O O Bi O O Ge O O Bi O O Ge O O Bi Bi O O Ge O O Bi O O Ge O O Bi O O Ge O O Bi Bi O O Ge O O Bi O O Ge O O Bi O O Ge O O Bi Bi O O Ge O O Bi O O Ge O O Bi O O Ge O O Bi Bi O O Ge O O Bi O O Ge O O Bi O O Ge O O Bi N N Ca Ca Ge Ge N N N N Ca Ca Ge Ge N N N N Ca Ca Ge Ge N N N N Ca Ca Ge Ge N N N N Ca Ca Ge Ge N N N N Ca Ca Ge Ge N N N N Ca Ca Ge Ge N N N N Ca Ca Ge Ge N N N N Ca Ca Ge Ge N N N N Ca Ca Ge Ge N N N N Ca Ca Ge Ge N N N N Ca Ca Ge Ge N N N N Ca Ca Ge Ge N N N N Ca Ca Ge Ge N N", "substrate_atoms": 95, "positions_from_the_learned_potential_A": [[5.07, 5.19, 6.73], [3.77, 3.57, 6.93], [-1.29, 8.08, 6.71], [-0.75, 3.34, 7.66], [-0.35, 1.88, 6.95], [6.66, 3.8, 7.69], [0.61, 7.35, 7.34], [4.49, 0.72, 7.61], [3.97, 7.1, 7.22], [3.78, 2.24, 8.07], [0.28, 4.64, 8.06], [2.1, 2.04, 8.57], [0.72, 0.43, 8.26], [4.86, 5.43, 8.85], [2.05, 6.43, 9.21], [3.72, 6.84, 8.94], [-0.5, 7.62, 9.19], [4.61, 2.66, 9.59], [6.15, 4.17, 10.1], [1.54, 4.26, 9.85], [-0.16, 2.74, 10.1], [4.17, 7.86, 10.28], [-0.71, 6.9, 10.77], [6.66, 6.5, 10.96], [0.08, 5.37, 11.05], [5.02, 0.71, 11.04], [6.56, 2.21, 11.44], [4.6, 4.8, 11.47], [-0.76, 2.14, 11.66], [-0.09, 8.08, 11.9], [-0.09, 0.56, 12.06], [5.04, 7.13, 12.27], [2.07, 4.04, 12.3], [3.97, 2.0, 12.47], [3.78, 3.74, 12.58], [2.93, 8.45, 12.87], [-0.56, 3.11, 13.11], [0.51, 4.98, 13.51], [2.02, 0.7, 13.51], [-2.07, 7.38, 13.91], [4.44, 4.18, 14.15], [2.27, 8.01, 14.43], [2.46, 6.27, 14.55], [0.56, 8.31, 14.72], [6.55, 2.85, 14.75], [-1.61, 4.83, 14.96], [1.42, 3.81, 15.12], [-2.27, 6.41, 15.36], [6.14, 0.47, 15.6], [5.09, 6.51, 15.76], [3.53, 4.99, 15.97], [1.6, 1.16, 16.0], [8.11, 2.28, 16.17], [0.76, 2.67, 16.28], [5.48, 3.44, 16.57], [-1.42, 6.92, 16.81], [3.01, 0.0, 17.21], [7.55, 0.0, 17.21], [3.12, 6.92, 17.61], [0.95, 3.44, 17.85], [5.29, 2.67, 18.13], [3.58, 2.28, 18.25], [6.14, 1.16, 18.42], [-1.0, 4.99, 18.45], [0.56, 6.51, 18.66], [1.6, 0.47, 18.82], [2.27, 6.44, 19.07], [5.89, 3.84, 19.29], [2.91, 4.85, 19.5], [1.99, 2.87, 19.6], [5.21, 8.18, 20.15], [-2.08, 6.3, 19.85], [-2.08, 8.08, 20.16], [-0.04, 4.19, 20.24], [2.43, 7.4, 20.54], [6.68, 0.81, 21.13], [5.19, 5.33, 20.74], [4.85, 2.43, 22.81], [-1.18, 8.34, 21.59], [-0.79, 3.73, 21.77], [-0.63, 2.01, 21.91], [6.59, 4.21, 21.87], [0.66, 6.71, 22.03], [0.94, 8.18, 23.57], [3.95, 8.39, 23.0], [3.86, 1.37, 23.75], [-0.03, 4.66, 23.0], [2.24, 2.02, 23.72], [0.53, 0.64, 23.84], [5.04, 5.85, 23.19], [2.32, 5.86, 23.19], [3.65, 6.84, 23.78], [-0.12, 5.75, 25.82], [4.6, 1.34, 25.41], [5.71, 4.09, 24.16], [-0.56, 2.02, 43.69], [2.62, 1.4, 43.65], [1.24, 4.46, 42.88], [0.86, 7.71, 42.98], [3.68, 2.25, 42.53], [0.91, 1.42, 42.88], [-2.17, 8.22, 42.01], [4.52, 1.02, 41.5], [1.14, 2.39, 41.26], [1.16, 6.16, 41.03], [2.52, 0.4, 40.18], [2.53, 3.64, 39.97], [-0.34, 2.45, 40.11], [5.71, 1.39, 40.08], [2.72, 8.33, 39.18], [-0.2, 1.26, 38.67], [-0.67, 6.98, 38.8], [2.64, 1.93, 38.31], [1.13, 4.6, 37.39], [1.12, 7.81, 37.39], [4.15, 2.46, 37.39], [1.12, 1.4, 37.39], [-1.9, 8.34, 36.46], [4.39, 1.2, 36.04], [0.88, 2.67, 36.04], [1.12, 6.21, 35.61], [2.64, 0.33, 34.68], [2.63, 3.54, 34.68], [-0.38, 2.46, 34.68], [5.65, 1.4, 34.68], [2.63, 8.34, 33.76], [-0.15, 1.2, 33.33], [-0.63, 6.94, 33.33], [2.64, 1.93, 32.9], [1.13, 4.6, 31.98], [1.12, 7.81, 31.98], [4.15, 2.46, 31.98], [1.12, 1.4, 31.98], [-1.9, 8.34, 31.05], [4.37, 1.17, 30.63], [0.86, 2.65, 30.66], [1.25, 6.07, 30.06], [2.56, 0.49, 29.22], [2.24, 3.91, 29.07], [-0.43, 2.39, 29.34], [5.6, 1.36, 29.25], [2.5, 8.33, 28.27], [-0.14, 1.02, 28.11], [-1.11, 6.99, 28.25], [2.5, 2.16, 27.46], [1.5, 4.11, 24.57], [1.16, 7.62, 26.03], [4.07, 2.59, 26.67], [1.01, 1.36, 26.7], [-1.47, 8.38, 25.74], [-0.09, 2.13, 25.38], [2.46, 6.3, 43.69], [5.64, 5.67, 43.65], [7.29, 0.19, 42.88], [6.9, 3.44, 42.98], [6.7, 6.52, 42.53], [3.93, 5.69, 42.88], [3.88, 3.95, 42.01], [-1.53, 5.29, 41.5], [4.17, 6.66, 41.26], [7.21, 1.88, 41.03], [5.54, 4.68, 40.18], [5.55, 7.92, 39.97], [2.68, 6.73, 40.11], [-0.33, 5.66, 40.08], [-0.31, 4.06, 39.18], [2.82, 5.54, 38.67], [5.38, 2.71, 38.8], [5.66, 6.21, 38.31], [7.17, 0.33, 37.39], [7.16, 3.54, 37.39], [-1.89, 6.74, 37.39], [4.14, 5.67, 37.39], [4.15, 4.07, 36.46], [-1.66, 5.47, 36.04], [3.9, 6.94, 36.04], [7.17, 1.93, 35.61], [5.66, 4.6, 34.68], [5.65, 7.81, 34.68], [2.64, 6.74, 34.68], [-0.39, 5.67, 34.68], [-0.39, 4.07, 33.76], [2.88, 5.47, 33.33], [5.41, 2.67, 33.33], [5.66, 6.21, 32.9], [7.17, 0.33, 31.98], [7.16, 3.54, 31.98], [-1.89, 6.74, 31.98], [4.14, 5.67, 31.98], [4.15, 4.07, 31.05], [-1.62, 5.44, 30.69], [3.86, 7.03, 30.74], [7.06, 1.98, 30.2], [5.72, 4.4, 29.21], [5.78, 7.57, 29.26], [2.77, 6.81, 29.27], [-0.41, 5.66, 29.31], [-0.3, 4.02, 28.48], [3.83, 5.62, 28.25], [5.53, 2.57, 27.77], [6.13, 5.54, 26.3], [6.95, 0.69, 26.55], [-1.22, 3.84, 26.48], [-1.54, 6.71, 26.49], [4.3, 5.7, 26.49], [3.87, 4.09, 25.55], [3.54, 7.1, 25.56]], "relaxed_positions_A": [[5.07, 5.19, 6.73], [3.77, 3.57, 6.93], [-1.29, 8.08, 6.71], [-0.75, 3.34, 7.66], [-0.35, 1.88, 6.95], [6.66, 3.8, 7.69], [0.61, 7.35, 7.34], [4.49, 0.72, 7.61], [3.97, 7.1, 7.22], [3.78, 2.24, 8.07], [0.28, 4.64, 8.06], [2.1, 2.04, 8.57], [0.72, 0.43, 8.26], [4.86, 5.43, 8.85], [2.05, 6.43, 9.21], [3.72, 6.84, 8.94], [-0.5, 7.62, 9.19], [4.61, 2.66, 9.59], [6.15, 4.17, 10.1], [1.54, 4.26, 9.85], [-0.16, 2.74, 10.1], [4.17, 7.86, 10.28], [-0.71, 6.9, 10.77], [6.66, 6.5, 10.96], [0.08, 5.37, 11.05], [5.02, 0.71, 11.04], [6.56, 2.21, 11.44], [4.6, 4.8, 11.47], [-0.76, 2.14, 11.66], [-0.09, 8.08, 11.9], [-0.09, 0.56, 12.06], [5.04, 7.13, 12.27], [2.07, 4.04, 12.3], [3.97, 2.0, 12.47], [3.78, 3.74, 12.58], [2.93, 8.45, 12.87], [-0.56, 3.11, 13.11], [0.51, 4.98, 13.51], [2.02, 0.7, 13.51], [-2.07, 7.38, 13.91], [4.44, 4.18, 14.15], [2.27, 8.01, 14.43], [2.46, 6.27, 14.55], [0.56, 8.31, 14.72], [6.55, 2.85, 14.75], [-1.61, 4.83, 14.96], [1.42, 3.81, 15.12], [-2.27, 6.41, 15.36], [6.14, 0.47, 15.6], [5.09, 6.51, 15.76], [3.53, 4.99, 15.97], [1.6, 1.16, 16.0], [8.11, 2.28, 16.17], [0.76, 2.67, 16.28], [5.48, 3.44, 16.57], [-1.42, 6.92, 16.81], [3.01, 0.0, 17.21], [7.55, 0.0, 17.21], [3.12, 6.92, 17.61], [0.95, 3.44, 17.85], [5.29, 2.67, 18.13], [3.58, 2.28, 18.25], [6.14, 1.16, 18.42], [-1.0, 4.99, 18.45], [0.56, 6.51, 18.66], [1.6, 0.47, 18.82], [2.26, 6.44, 19.09], [5.88, 3.87, 19.26], [2.91, 4.84, 19.46], [1.99, 2.88, 19.62], [5.21, 8.18, 20.13], [-2.07, 6.3, 19.83], [-2.1, 8.09, 20.16], [-0.03, 4.18, 20.21], [2.41, 7.39, 20.55], [6.61, 0.86, 21.2], [5.21, 5.36, 20.75], [4.95, 2.17, 22.62], [-1.15, 8.35, 21.57], [-0.8, 3.73, 21.75], [-0.65, 2.0, 21.87], [6.6, 4.24, 21.84], [0.67, 6.68, 22.05], [0.9, 8.08, 23.63], [3.91, 8.4, 23.02], [3.93, 1.3, 23.69], [-0.01, 4.62, 22.99], [2.33, 2.01, 23.69], [0.6, 0.65, 23.84], [5.08, 5.89, 23.19], [2.36, 5.82, 23.13], [3.65, 6.84, 23.77], [-0.1, 5.73, 25.78], [4.66, 1.34, 25.37], [5.75, 4.18, 24.25], [-0.53, 2.02, 43.7], [2.64, 1.4, 43.66], [1.27, 4.46, 42.89], [0.89, 7.7, 42.99], [3.7, 2.24, 42.54], [0.94, 1.41, 42.89], [-2.14, 8.21, 42.02], [4.55, 1.02, 41.51], [1.17, 2.38, 41.27], [1.19, 6.15, 41.04], [2.55, 0.4, 40.19], [2.56, 3.64, 39.98], [-0.31, 2.45, 40.12], [5.74, 1.39, 40.09], [2.74, 8.33, 39.19], [-0.17, 1.26, 38.68], [-0.64, 6.98, 38.8], [2.66, 1.93, 38.32], [1.16, 4.59, 37.4], [1.15, 7.81, 37.4], [4.18, 2.46, 37.4], [1.15, 1.39, 37.4], [-1.87, 8.34, 36.47], [4.42, 1.19, 36.04], [0.91, 2.66, 36.05], [1.15, 6.2, 35.62], [2.67, 0.32, 34.69], [2.66, 3.53, 34.69], [-0.35, 2.46, 34.69], [5.68, 1.39, 34.69], [2.66, 8.34, 33.76], [-0.12, 1.19, 33.34], [-0.6, 6.94, 33.34], [2.66, 1.93, 32.91], [1.16, 4.59, 31.98], [1.15, 7.81, 31.98], [4.18, 2.46, 31.98], [1.15, 1.39, 31.98], [-1.87, 8.34, 31.06], [4.38, 1.18, 30.61], [0.9, 2.64, 30.66], [1.27, 6.07, 30.05], [2.59, 0.45, 29.25], [2.3, 3.88, 29.12], [-0.39, 2.38, 29.35], [5.62, 1.34, 29.24], [2.52, 8.32, 28.25], [-0.12, 1.01, 28.1], [-1.12, 6.95, 28.21], [2.56, 2.12, 27.47], [1.53, 4.08, 24.55], [1.16, 7.63, 26.07], [4.11, 2.57, 26.65], [1.05, 1.35, 26.71], [-1.45, 8.37, 25.72], [-0.02, 2.13, 25.36], [2.49, 6.29, 43.7], [5.67, 5.67, 43.66], [7.31, 0.18, 42.89], [6.93, 3.43, 42.99], [6.73, 6.52, 42.54], [3.96, 5.68, 42.89], [3.9, 3.94, 42.02], [-1.5, 5.29, 41.51], [4.2, 6.66, 41.27], [7.23, 1.88, 41.04], [5.57, 4.67, 40.19], [5.58, 7.91, 39.98], [2.71, 6.72, 40.12], [-0.3, 5.66, 40.09], [-0.28, 4.05, 39.19], [2.85, 5.53, 38.68], [5.41, 2.7, 38.8], [5.69, 6.2, 38.32], [7.2, 0.32, 37.4], [7.19, 3.53, 37.4], [-1.87, 6.73, 37.4], [4.17, 5.67, 37.4], [4.17, 4.06, 36.47], [-1.63, 5.47, 36.04], [3.93, 6.94, 36.05], [7.2, 1.93, 35.62], [5.69, 4.59, 34.69], [5.68, 7.81, 34.69], [2.67, 6.73, 34.69], [-0.36, 5.67, 34.69], [-0.36, 4.06, 33.76], [2.9, 5.47, 33.34], [5.44, 2.66, 33.34], [5.69, 6.2, 32.91], [7.2, 0.32, 31.98], [7.19, 3.53, 31.98], [-1.87, 6.73, 31.98], [4.17, 5.67, 31.98], [4.17, 4.06, 31.06], [-1.62, 5.44, 30.67], [3.89, 7.04, 30.73], [7.08, 1.99, 30.18], [5.74, 4.35, 29.26], [5.81, 7.56, 29.29], [2.8, 6.81, 29.27], [-0.39, 5.64, 29.3], [-0.24, 4.01, 28.48], [3.89, 5.61, 28.25], [5.59, 2.57, 27.73], [6.14, 5.51, 26.15], [6.96, 0.69, 26.52], [-1.17, 3.8, 26.51], [-1.51, 6.68, 26.44], [4.29, 5.69, 26.49], [3.89, 4.08, 25.53], [3.52, 7.08, 25.55]], "largest_force_eV_per_A": 0.064}, "notes_on_the_results": {"warnings": ["Bi₄Ge₃O₁₂'s bare levels, and so the dipole, are those of its partly filled plane, and may be far from a real surface's. So may the line-up, where the crystals hardly bond.", "Alone, the slab of CaGeN₂ has states deep in its gap, as a face that isn't fully reconstructed does. Its bare levels, the dipole and the work may therefore be far from a real surface's, and so may the line-up where the crystals hardly bond.", "The joined cell has rearranged, moving an atom of O in Bi₄Ge₃O₁₂ by 2.7 Å and an atom of Ca in CaGeN₂ by 2.1 Å, and another search could end elsewhere.", "The crystals have begun to react or mix, and the values include that. These atoms have lost at least half of their shortest bonds to their own crystal, and are bonded to the other: 1 O of Bi₄Ge₃O₁₂ (from Bi to Ge).", "Alone, the slab of Bi₄Ge₃O₁₂ has rearranged, moving an atom of O by 2.8 Å. Its bare levels are that slab's, and the work is measured against it.", "Alone, the slab of CaGeN₂ has rearranged, moving an atom of Ca by 2.1 Å. Its bare levels are that slab's, and the work is measured against it.", "The comparison with measurements had no search of the whole zone, and took every spin–orbit shift from r²SCAN, so it doesn't test how the edges of Bi₄Ge₃O₁₂ are found here."]}, "run_times": ["structure search with the learned potential PET-MAD and D3 (207 atoms): 1,002 s on 16 vCPUs (Intel Xeon).", "r²SCAN+rVV10 potentials and edges of a bulk crystal in our DFT code, 2 runs (8 to 38 atoms): 5 to 28 s each on 16 vCPUs (AMD EPYC).", "HSE06 band edges of a bulk crystal in our DFT code (38 atoms): 45 s on 60 vCPUs (AMD EPYC).", "HSE06 band edges of a bulk crystal in our DFT code (8 atoms): 9 s on 16 vCPUs (Intel Xeon).", "r²SCAN+rVV10 relaxation of a slab in our DFT code, 5 runs (95 to 207 atoms): 81 to 768 s each on 16 vCPUs (AMD EPYC, Intel Xeon).", "r²SCAN+rVV10 single point of a slab in our DFT code, 2 runs (207 atoms): 241 to 281 s each on 60 vCPUs (AMD EPYC, Intel Xeon).", "r²SCAN+rVV10 single point of a slab in our DFT code, 3 runs (95 to 112 atoms): 84 to 110 s each on 16 vCPUs (AMD EPYC).", "HSE06 band edges of Bi₄Ge₃O₁₂, at listed points and over the zone, in our DFT code (38 atoms): 43 s on 16 vCPUs (AMD EPYC).", "HSE06 band edges of Bi₄Ge₃O₁₂ over the zone, without and with spin–orbit coupling, each started from r²SCAN, in our DFT code (38 atoms): 4,048 s on 16 vCPUs (Intel Xeon).", "HSE06 band edges of CaGeN₂, at listed points and over the zone, in our DFT code (8 atoms): 17 s on 16 vCPUs (AMD EPYC)."]}